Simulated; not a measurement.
{"formula": "Cs3SbBr6", "space_group": "P4_2/m", "property": "effective masses", "method": {"name": "r²SCAN+rVV10 without spin–orbit coupling or phonons, as the bare bands' conductivity masses, averaged over each edge's carriers at 300 K", "program": "The DFT code and BoltzTraP2 26.3.1", "known_error": "We have no test on bands as narrow as its holes', whose masses depend strongly on the functional, and whose real carriers often hop as small polarons, while in our tests the electrons' masses of 12 semiconductors were 8% off HSE06's."}, "notes": ["A carrier's mass is the harmonic mean over directions.", "The distance to the next band is the least at one k-point, among the states within 0.1 eV of the edge.", "Spin–orbit coupling on its heavy atoms can change the masses markedly.", "The remaining notes are on the crystal's structure and ground state.", "The gap of a halide in r²SCAN+rVV10 is typically 25 to 35% too narrow, by our tests.", "With spin–orbit coupling a gap in r²SCAN+rVV10 is usually too narrow, so it needn't be nearer the real one than the gap without."], "caution": "The crystal's structure or ground state is in some doubt; see the notes after the results.", "values": {"electron_mass_mₑ": 0.79, "electron_masses_by_direction_mₑ": {"in the ab plane": 1.4, "along c": 0.43}, "electron_density_of_states_mass_mₑ": 0.82, "effective_density_of_conduction_states_at_300_K_per_cm3": 1.9e+19, "conduction_bottom_at": "M", "distance_to_the_next_conduction_band_eV": 0.12, "hole_mass_mₑ": 3.8, "hole_masses_by_direction_mₑ": {"in the ab plane": 15, "along c": 1.5}, "hole_density_of_states_mass_mₑ": 6.1, "effective_density_of_valence_states_at_300_K_per_cm3": 3.8e+20, "valence_top_at": "R", "distance_to_the_next_valence_band_eV": 0.0}, "structure": {"cell": {"a": 9.746, "c": 7.948}, "sites": [["Cs", "2a", 0, 0, 0], ["Cs", "4j", 0.4075, 0.2353, 0], ["Sb", "2c", 0, 0.5, 0], ["Br", "4j", 0.2759, 0.5798, 0], ["Br", "8k", 0.0674, 0.3051, 0.2488]], "relaxed_in": "r²SCAN+rVV10", "starting_structure": "a guess, made by putting other elements into another crystal's structure, and relaxing or resizing it with learned potentials"}, "ground_state": {"method": "r²SCAN+rVV10", "program": "dft", "energy_above_hull_meV_per_atom": 0, "magnetic_order": "none"}, "notes_on_the_results": {"notes": ["The remaining notes are on the crystal's structure and ground state.", "Learned potentials relaxed some other structures of this formula and put them higher, and DFT didn't calculate them, so one may still be lower."]}, "run_times": {"this_property": ["r²SCAN+rVV10 single point with band energies, 6 runs (20 atoms, 3×3×3 k-mesh): from 17 s (bands at 15 k-points) to 61 s (bands at 320 k-points) on 16 vCPUs, summing to 3.5 min.", "BoltzTraP2, band interpolation and Boltzmann transport (20 atoms, 8 bands, 374 irreducible k-points): 6 s on 4 vCPUs (AMD EPYC).", "Together these used 56 vCPU-minutes."]}}